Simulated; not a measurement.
{"title": "Ordered monolayers of R–PO(OH)₂ (R = 12,12,12-trifluorododecyl) on bare W(110)", "method": "Plane-wave PAW DFT in VASP 6.6.1, at 0 K with no vibrations. rev-vdW-DF2 relaxed the structures, and r²SCAN+rVV10, optB88-vdW and BEEF-vdW are single points on those. The three vdW-DFs use VASP's recommended PAW datasets at 500 eV, and r²SCAN+rVV10 harder ones at 600 eV. The single points have real-space projectors, a dipole correction and on a metal a finer mesh of k-points than the relaxations. Smearing is Gaussian, of 0.15 eV on a metal and otherwise 0.03, and energies are extrapolated to none. At each density, rigid molecules with extended chains were packed from random starts, the learned potential PET-MAD-S with D3 relaxed and varied the best of those, and DFT relaxed the lowest few. The free molecule is the lowest of up to four conformers, with its chain extended. A second search on the potential began from the lowest arrangements of the heads and their protons that it had found with ethyl tails.", "known_errors": "This kind of calculation missed our marks against measured monolayers, each of which was compared at its measured density, or else at the one with the lowest energy per molecule. For 33 layers the change of work function was off by 0.5 to 0.6 eV (69 to 87%, by the functional), mostly too negative, which is about as poor as guessing one value. Only 8 of those were measured from a clean face, and there rev-vdW-DF2 was off by 0.4 eV (56%). The tilts of 22 were off by 23° (109%), mostly too large. The thicknesses of 13 were off by 18%, and the densities of 18 by 19%, both mostly too small. The energies are unchecked. A second, harder search of 55 random layers found a packing over 0.1 eV lower for 3 of them, by up to 0.3 eV (16%). It moved their changes of work function, which depend strongly on the packing, by about 0.14 eV (12%) on average, and by up to 1.6 eV. Finer k-points moved 16 layers' energies by at most 0.02 eV (0.3% on average). The layer is a perfect crystal with at most three molecules in its cell, on a flat face. So small a cell can space the heads unevenly, which overstates a layer's crowding. A real layer has disordered chains, domains and pinholes, and may rebuild the face, as thiolates do on Cu, Ag and Au by binding adatoms. The search started from the stated form of the head, with acidic protons free to move, so another form may be lower. No barrier to forming the layer, or to its falling apart, was calculated. The energies leave out the entropy that a gas loses on binding, and any solvent, so they don't by themselves say which density forms. ", "face": {"name": "bare W(110)", "made": "The slab was cut from the bulk crystal, with 4 atomic layers. The lowest 2 are held at the bulk's places. It keeps the lattice constants of r²SCAN+rVV10, and was relaxed again in each layer's own cell."}, "molecule": {"formula": "C₁₂H₂₄F₃O₃P", "smiles": "OP(=O)(O)CCCCCCCCCCCC(F)(F)F", "R": "12,12,12-trifluorododecyl"}, "equation": "R–PO(OH)₂ → RPO₃H* + ½ H₂", "notation": "* marks what is on the face, and a negative energy is downhill from the clean face and the gas. A tilt is from the face's normal, and the thickness runs from the clean face's highest atom to each molecule's highest, both other than H, and is averaged over the cell's molecules. The change of work function is that of the vacuum level over the face, against that under the slab.", "layers": [{"molecules_per_nm²": 4.72, "area_per_molecule_Å²": 21.2, "molecules_in_the_cell": 1, "k_points": "9×10", "energy_of_the_equation_per_molecule_eV": {"rev-vdW-DF2": -3.81, "r²SCAN+rVV10": -4.1, "optB88-vdW": -4.34, "BEEF-vdW": -3.08}, "energy_per_area_in_rev-vdW-DF2_eV_per_nm²": -18.0, "change_of_work_function_eV": {"rev-vdW-DF2": -1.66, "r²SCAN+rVV10": -1.75, "optB88-vdW": -1.62, "BEEF-vdW": -1.52}, "work_function_of_the_clean_slab_eV": {"rev-vdW-DF2": 5.07, "r²SCAN+rVV10": 5.02, "optB88-vdW": 5.07, "BEEF-vdW": 5.07}, "tilt_of_each_tail_degrees": [33], "thickness_Å": 17.2, "gauche_bonds_within_the_cell's_tails": 0, "each_molecule's_bonds_to_the_face_Å": ["O–W 2.18, O–W 2.21, O–W 2.43"], "packings_relaxed_with_the_potential": 240, "DFT's_other_packings_above_it_eV_per_molecule": [0.0, 0.01, 0.05]}, {"molecules_per_nm²": 4.04, "area_per_molecule_Å²": 24.7, "molecules_in_the_cell": 2, "k_points": "4×9", "energy_of_the_equation_per_molecule_eV": {"rev-vdW-DF2": -3.65, "r²SCAN+rVV10": -3.89, "optB88-vdW": -4.15, "BEEF-vdW": -3.03}, "energy_per_area_in_rev-vdW-DF2_eV_per_nm²": -14.7, "change_of_work_function_eV": {"rev-vdW-DF2": -1.82, "r²SCAN+rVV10": -1.92, "optB88-vdW": -1.78, "BEEF-vdW": -1.7}, "work_function_of_the_clean_slab_eV": {"rev-vdW-DF2": 5.12, "r²SCAN+rVV10": 5.02, "optB88-vdW": 5.07, "BEEF-vdW": 5.07}, "tilt_of_each_tail_degrees": [40, 43], "thickness_Å": 15.9, "gauche_bonds_within_the_cell's_tails": 0, "each_molecule's_bonds_to_the_face_Å": ["O–W 2.18, O–W 2.23, O–W 2.44", "O–W 2.15, O–W 2.19, O–W 2.56"], "packings_relaxed_with_the_potential": 238, "DFT's_other_packings_above_it_eV_per_molecule": [0.07, 0.14]}, {"molecules_per_nm²": 3.54, "area_per_molecule_Å²": 28.3, "molecules_in_the_cell": 1, "k_points": "7×9", "energy_of_the_equation_per_molecule_eV": {"rev-vdW-DF2": -3.61, "r²SCAN+rVV10": -3.83, "optB88-vdW": -4.13, "BEEF-vdW": -3.11}, "energy_per_area_in_rev-vdW-DF2_eV_per_nm²": -12.8, "change_of_work_function_eV": {"rev-vdW-DF2": -1.37, "r²SCAN+rVV10": -1.51, "optB88-vdW": -1.33, "BEEF-vdW": -1.29}, "work_function_of_the_clean_slab_eV": {"rev-vdW-DF2": 5.06, "r²SCAN+rVV10": 5.02, "optB88-vdW": 5.06, "BEEF-vdW": 5.05}, "tilt_of_each_tail_degrees": [49], "thickness_Å": 14.5, "gauche_bonds_within_the_cell's_tails": 0, "each_molecule's_bonds_to_the_face_Å": ["O–W 2.12, O–W 2.17"], "packings_relaxed_with_the_potential": 234, "DFT's_other_packings_above_it_eV_per_molecule": [0.0, 0.0, 0.09]}], "between_the_densities": {"molecules_per_nm²_with_the_lowest_energy_per_molecule": {"rev-vdW-DF2": 4.72, "r²SCAN+rVV10": 4.72, "optB88-vdW": 4.72, "BEEF-vdW": 3.54}, "one_density_is_within_0.05_eV_of_the_lowest_in_every_method": true, "energy_of_each_added_molecule_eV": {"from 3.54 to 4.04 per nm²": {"rev-vdW-DF2": -3.9, "r²SCAN+rVV10": -4.3, "optB88-vdW": -4.3, "BEEF-vdW": -2.5}, "from 4.04 to 4.72 per nm²": {"rev-vdW-DF2": -4.8, "r²SCAN+rVV10": -5.3, "optB88-vdW": -5.5, "BEEF-vdW": -3.3}}, "note": "An added molecule's energy is a small difference between two layers, which magnifies their errors several times."}, "structure_of_one_layer": {"molecules_per_nm²": 4.04, "cell_Å": [[4.563, 10.325, 0.0], [-3.65, 2.581, 0.0], [0.0, 0.0, 42.0]], "atoms_Å": ["W -2.74 3.87 1.00 held", "W -1.83 5.16 3.24 held", "W -0.91 6.45 5.49", "W 0.01 7.76 7.67", "W 0.00 3.87 1.00 held", "W 0.91 5.16 3.24 held", "W 1.82 6.45 5.50", "W 2.73 7.74 7.66", "W -0.91 6.45 1.00 held", "W 0.00 7.74 3.24 held", "W 0.91 9.04 5.47", "W 1.83 10.33 7.73", "W 1.83 6.45 1.00 held", "W 2.74 7.74 3.24 held", "W 3.65 9.03 5.50", "W -3.64 2.59 7.69", "W 0.91 9.03 1.00 held", "W 1.83 10.32 3.24 held", "W -1.83 1.29 5.50", "W -0.90 2.60 7.69", "W 3.65 9.03 1.00 held", "W 0.00 0.00 3.24 held", "W -2.74 3.87 5.49", "W -1.83 5.16 7.61", "W -1.83 1.29 1.00 held", "W -0.91 2.58 3.24 held", "W 0.00 3.87 5.46", "W 0.90 5.14 7.76", "O -2.70 0.17 9.91", "P -2.50 1.59 10.44", "O -1.05 2.22 10.09", "O -3.51 2.61 9.92", "C -2.56 1.56 12.24", "C -3.82 0.88 12.79", "C -3.95 1.00 14.31", "C -5.21 0.31 14.83", "C -5.44 0.45 16.33", "C -6.69 -0.29 16.80", "C -7.03 -0.06 18.28", "C -8.24 -0.86 18.75", "C -8.66 -0.52 20.18", "C -9.81 -1.37 20.71", "C -10.25 -0.92 22.10", "C -11.32 -1.79 22.71", "F -11.81 -1.26 23.87", "F -12.40 -1.95 21.86", "F -10.88 -3.05 23.00", "H -4.00 4.05 10.14", "H -2.51 2.62 12.57", "H -1.64 1.07 12.61", "H -4.71 1.30 12.30", "H -3.80 -0.19 12.50", "H -3.05 0.58 14.80", "H -3.97 2.07 14.59", "H -5.16 -0.77 14.57", "H -6.09 0.71 14.30", "H -5.52 1.52 16.59", "H -4.56 0.07 16.89", "H -7.55 0.02 16.18", "H -6.56 -1.37 16.62", "H -7.22 1.02 18.44", "H -6.15 -0.31 18.90", "H -8.01 -1.95 18.68", "H -9.10 -0.69 18.07", "H -8.94 0.55 20.23", "H -7.79 -0.62 20.85", "H -10.68 -1.30 20.01", "H -9.52 -2.43 20.73", "H -10.64 0.11 22.08", "H -9.40 -0.92 22.81", "O 0.10 7.80 9.86", "P 1.07 6.76 10.44", "O 0.91 5.34 9.90", "O 2.54 7.38 10.19", "C 0.74 6.70 12.21", "C -0.64 6.06 12.47", "C -1.05 6.16 13.94", "C -2.41 5.54 14.25", "C -2.80 5.69 15.72", "C -4.15 5.08 16.08", "C -4.49 5.26 17.56", "C -5.83 4.65 17.98", "C -6.11 4.85 19.47", "C -7.44 4.25 19.94", "C -7.65 4.48 21.44", "C -8.91 3.85 21.97", "F -9.16 4.21 23.26", "F -10.01 4.22 21.23", "F -8.89 2.48 21.94", "H 3.23 6.61 10.19", "H 0.77 7.74 12.58", "H 1.54 6.15 12.72", "H -1.40 6.54 11.83", "H -0.61 5.00 12.15", "H -0.27 5.69 14.57", "H -1.06 7.23 14.24", "H -2.39 4.47 13.97", "H -3.18 6.01 13.61", "H -2.80 6.76 15.99", "H -2.01 5.23 16.35", "H -4.94 5.53 15.46", "H -4.15 4.00 15.84", "H -4.49 6.34 17.80", "H -3.68 4.82 18.18", "H -5.83 3.57 17.75", "H -6.65 5.09 17.38", "H -6.10 5.93 19.70", "H -5.29 4.41 20.06", "H -8.28 4.71 19.38", "H -7.46 3.17 19.72", "H -7.71 5.55 21.67", "H -6.81 4.08 22.03"]}, "run_times": ["rev-vdW-DF2 relaxation of a molecule in VASP, with the learned potential PET-MAD-S choosing the steps, 4 runs (43 atoms): 434 to 1,027 s each on 32 vCPUs (AMD EPYC).", "single points of a molecule in VASP, in rev-vdW-DF2, optB88-vdW, BEEF-vdW (43 atoms): 532 s on 32 vCPUs (AMD EPYC).", "single points of a molecule in VASP, in r²SCAN+rVV10 (43 atoms): 418 s on 32 vCPUs (AMD EPYC).", "rev-vdW-DF2 relaxation of a molecule in VASP, with the learned potential PET-MAD-S choosing the steps (2 atoms): 160 s on 8 vCPUs (AMD EPYC).", "single points of a molecule in VASP, in rev-vdW-DF2, optB88-vdW, BEEF-vdW (2 atoms): 206 s on 8 vCPUs (AMD EPYC).", "single points of a molecule in VASP, in r²SCAN+rVV10 (2 atoms): 183 s on 8 vCPUs (AMD EPYC).", "search over packings with the learned potential PET-MAD-S and D3, 12 runs (24 to 58 atoms): 120 to 579 s each on 16 vCPUs (AMD EPYC, Intel Xeon).", "rev-vdW-DF2 relaxation in VASP, with the learned potential PET-MAD-S choosing the steps, 11 runs (54 to 112 atoms): 1,059 to 6,758 s each on 32 vCPUs (AMD EPYC, Intel Xeon).", "rev-vdW-DF2 relaxation in VASP, with the learned potential PET-MAD-S choosing the steps, 8 runs (12 to 28 atoms): 641 to 3,917 s each on 16 vCPUs (AMD EPYC, Intel Xeon).", "single points in VASP, in rev-vdW-DF2, optB88-vdW, BEEF-vdW, 5 runs (54 to 112 atoms): 1,934 to 5,735 s each on 32 vCPUs (AMD EPYC, Intel Xeon).", "single points in VASP, in r²SCAN+rVV10, 6 runs (12 to 112 atoms): 3,761 to 10,832 s each on 32 vCPUs (AMD EPYC).", "single points in VASP, in rev-vdW-DF2, with spin, 3 runs (54 to 112 atoms): 658 to 1,364 s each on 32 vCPUs (AMD EPYC).", "single points in VASP, in rev-vdW-DF2, optB88-vdW, BEEF-vdW, 5 runs (12 to 28 atoms): 2,171 to 4,755 s each on 16 vCPUs (AMD EPYC).", "search over packings with the learned potential PET-MAD-S and D3, 6 runs (52 to 112 atoms): 205 to 1,398 s each on 32 vCPUs (AMD EPYC, Intel Xeon)."]}